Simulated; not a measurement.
{"formula": "CaRuSn4", "space_group": "I4/mcm", "property": "orbital make-up of the electronic states", "method": {"name": "r²SCAN, with Löwdin's projections of the states", "program": "our DFT code", "known_error": "In our tests on 61 crystals, our DFT code and VASP agreed within 0.05 eV on a centre and 1 point on a share nine times in ten, but another choice of orbitals often changes a share by 10 to 60% of itself, and typically moves a centre by 0.1 eV, or by 0.3 for an early metal's d and 0.7 for a metal's p."}, "notes": ["Our DFT code projects the states on free atoms' orbitals, made orthogonal by Löwdin's method, and our own script averages over energy, so counts and shares are approximate.", "A shell's centre is the mean energy of the middle 80% of its filled states, over all its element's atoms, and its marks are the means around their 10% and 90% points. Its count includes its share of the bonds, so a formally empty shell has one too.", "Energies are from the Fermi level, and states are counted down to −12 eV, or −17 for Sn 5s and Sn 5p. A shell may have gaps between its marks, so its centre is a mean and needn't be a level. Weight in a distant band can pull a mark far out, and the centre too.", "Densities of states are of both spins, and are converged to about 5%, except beside narrow peaks and in dips. Those at the Fermi level are averaged over about 0.1 eV, so beside a steep edge they take in its tail.", "The rest of the states lies in shells that aren't named, such as most elements' outer s, or in no orbital, as between the atoms. Most metals' empty p shells aren't projected on, so their neighbours' counts and shares take in part of that weight.", "The empty d shell of Ca is projected on for the shares, and not for the counts.", "The d shell of Ca is wide enough to take in part of the neighbours' states, so its weight at the Fermi level can be too high.", "These states are calculated without spin–orbit coupling, which would split Sn 5p."], "structure": {"cell": {"a": 6.764, "c": 12.821}, "sites": [["Ca", "4c", 0, 0, 0], ["Ru", "4a", 0, 0, 0.25], ["Sn", "16l", 0.1564, 0.6564, 0.1557]], "relaxed_in": "r²SCAN", "starting_structure": "a guess, made by putting other elements into another crystal's structure, and relaxing or resizing it with learned potentials"}, "values": {"filled_shells": {"Ru 4d": {"electrons_per_atom": 7.6, "centre_eV": -2.19, "lower_mark_eV": -4.4, "upper_mark_eV": -0.9}, "Sn 5s": {"electrons_per_atom": 1.5, "centre_eV": -7.08, "lower_mark_eV": -10.3, "upper_mark_eV": -2.7}, "Sn 5p": {"electrons_per_atom": 2.7, "centre_eV": -2.99, "lower_mark_eV": -7.8, "upper_mark_eV": -0.8}}, "states_at_the_fermi_level_per_eV_per_atom": 0.3, "mean_states_per_eV_per_atom_in_ranges_from_the_fermi_level": {"−1.5 to 0 eV": 0.6, "−0.3 to 0 eV": 0.26, "0 to 0.3 eV": 0.4, "0 to 1.5 eV": 0.41}, "shares_at_the_fermi_level_percent": {"Sn 5p": 40, "Ru 4d": 37, "Ca 3d": 11, "Sn 5s": 10, "the rest": 4}, "states_at_the_fermi_level_per_eV_per_atom_of_its_element": {"Ca 3d": 0.19, "Ru 4d": 0.67, "Sn 5s": 0.043, "Sn 5p": 0.18}}, "ground_state": {"method": "r²SCAN", "program": "our DFT code", "energy_above_hull_meV_per_atom": 57, "magnetic_order": "none"}, "notes_on_the_results": {"notes": ["Within 1.5 eV of the Fermi level the density of states, per eV and atom and averaged over about 0.1 eV, is highest (1.06) at −1.45 eV. Within 1.5 eV of the Fermi level it is lowest (0.24) at −0.10 eV."]}, "run_times": {"this_property": ["Our DFT code, r²SCAN single point with density of states, 2 runs (12 atoms, 6×6×6 k-mesh, 11×11×11 k-mesh for the density of states): 23 to 27 s each on 16 vCPUs (AMD EPYC).", "Of these, the runs added for the analysis of the shells (methods run: r²SCAN) used 7.2 vCPU-minutes.", "Of these, the runs added for the analysis of the Fermi level (methods run: r²SCAN) used 6.1 vCPU-minutes.", "A calculation may also rest on runs that weren't added for it."]}}